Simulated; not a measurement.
{"series": "Wet etching by OH⁻, with 3 further water molecules: Si–SiH₃, with SiH₃ or OSiH₃ on the centre", "what_changes": "the number of OSiH₃ groups on the centre", "about": "These values are gathered from the members' own records, and the series may have further members that aren't given here. A pair of members is compared in the methods that have both. The methods disagree on it if two put it in opposite orders, each by more than any stated margin, and it's otherwise too close to tell if one is within that margin. Signs are counted likewise. A percentage is null where the mean size is within the margin. Agreement between methods doesn't show that they're right.", "quantities": [{"quantity": "the free-energy barrier at 25 °C, in kJ/mol, as the largest rise from the separate reactants, their complex or an intermediate", "methods_and_checks": ["Each cluster is a free molecule, whose name gives the bond that breaks after a dash, or as atoms 1 and 2 of its SMILES, and one step's rate isn't a film's etch rate. The functionals' values are def2-TZVPD single points by PySCF 2.15.1, in SMD water unless another continuum is named, on B3LYP-D4's structures, which a learned potential proposed, and with B3LYP-D4's vibrations. Any CCSD(T) is Psi4 1.11's DLPNO, with MP2's correction to the basis limit and ωB97M-V's solvation. The separate reactants are the cluster alone, and the etchant with its waters, each at 1 mol/L but for water, which is pure. Every method's barrier is along the path whose top is the lowest found by ωB97M-V, though it may start from a minimum beside that path, and every method's highest free energy is on that same path, which needn't be the lowest by the other methods. These calculations missed their check against measurements. ωB97M-V's barriers are 13 kJ/mol (17%) off on average for molecules in water, and order 49 of 53 clearly different pairs rightly, but its differences are about as far off as the measured ones are large. Against films' etch rates it's 27 kJ/mol (30%) off for Si, Ge and their compounds, and 44 (54%) too low for metals' oxides. It orders only 24 of 35 clear pairs of films rightly, and wrongly makes nitride faster than silica in dilute HF, and Ge slower than Si in H₂O₂.", "Water's own path also runs in such a bath, so a barrier above water's doesn't mean that this etchant slows the step."], "members": [{"member": "Si(SiH₃)₃–SiH₃", "note": "Associative.", "ωB97M-V": 57.7, "PBE0-D3(BJ)": 63.3, "r²SCAN-D4": 54.1, "LC-ωPBE-D3(BJ)": 77.0, "ωB97M-V in C-PCM": 51.6}, {"member": "Si(OSiH₃)(SiH₃)₂–SiH₃", "note": "Associative.", "ωB97M-V": 30.5, "PBE0-D3(BJ)": 36.2, "r²SCAN-D4": 29.4, "LC-ωPBE-D3(BJ)": 41.8, "ωB97M-V in C-PCM": 30.7}, {"member": "Si(OSiH₃)₂(SiH₃)–SiH₃", "note": "Associative. Its record lists a doubt.", "ωB97M-V": 36.1, "PBE0-D3(BJ)": 40.1, "r²SCAN-D4": 34.0, "LC-ωPBE-D3(BJ)": 40.9, "ωB97M-V in C-PCM": 43.0}, {"member": "Si(OSiH₃)₃–SiH₃", "note": "Associative.", "ωB97M-V": 42.5, "PBE0-D3(BJ)": 47.1, "r²SCAN-D4": 38.3, "LC-ωPBE-D3(BJ)": 49.2, "ωB97M-V in C-PCM": 48.0}], "agreement": {"margin": 4.0, "all methods": {"on_each_member's_sign": {"agree": 4, "disagree": 0}, "on_each_pair's_order": {"agree": 4, "disagree": 0, "too_close_to_tell": 2}}, "PBE0-D3(BJ) against ωB97M-V": {"on_each_member's_sign": {"agree": 4, "disagree": 0}, "on_each_pair's_order": {"agree": 5, "disagree": 0, "too_close_to_tell": 1}, "mean_difference": 4.97, "mean_absolute_difference_as_percent_of_the_mean_size": 11.9, "mean_absolute_difference_in_changes_between_members_as_percent_of_their_mean_size": 6.9}, "r²SCAN-D4 against ωB97M-V": {"on_each_member's_sign": {"agree": 4, "disagree": 0}, "on_each_pair's_order": {"agree": 6, "disagree": 0}, "mean_difference": -2.75, "mean_absolute_difference_as_percent_of_the_mean_size": 6.6, "mean_absolute_difference_in_changes_between_members_as_percent_of_their_mean_size": 12.3}, "LC-ωPBE-D3(BJ) against ωB97M-V": {"on_each_member's_sign": {"agree": 4, "disagree": 0}, "on_each_pair's_order": {"agree": 5, "disagree": 0, "too_close_to_tell": 1}, "mean_difference": 10.5, "mean_absolute_difference_as_percent_of_the_mean_size": 25.2, "mean_absolute_difference_in_changes_between_members_as_percent_of_their_mean_size": 54.7}, "ωB97M-V in C-PCM against ωB97M-V": {"on_each_member's_sign": {"agree": 4, "disagree": 0}, "on_each_pair's_order": {"agree": 5, "disagree": 0, "too_close_to_tell": 1}, "mean_difference": 1.62, "mean_absolute_difference_as_percent_of_the_mean_size": 11.2, "mean_absolute_difference_in_changes_between_members_as_percent_of_their_mean_size": 50.3}}}, {"quantity": "the path's highest free energy above the separate reactants at 25 °C, in kJ/mol", "methods_and_checks": ["Each cluster is a free molecule, whose name gives the bond that breaks after a dash, or as atoms 1 and 2 of its SMILES, and one step's rate isn't a film's etch rate. The functionals' values are def2-TZVPD single points by PySCF 2.15.1, in SMD water unless another continuum is named, on B3LYP-D4's structures, which a learned potential proposed, and with B3LYP-D4's vibrations. Any CCSD(T) is Psi4 1.11's DLPNO, with MP2's correction to the basis limit and ωB97M-V's solvation. The separate reactants are the cluster alone, and the etchant with its waters, each at 1 mol/L but for water, which is pure. Every method's barrier is along the path whose top is the lowest found by ωB97M-V, though it may start from a minimum beside that path, and every method's highest free energy is on that same path, which needn't be the lowest by the other methods. These calculations missed their check against measurements. ωB97M-V's barriers are 13 kJ/mol (17%) off on average for molecules in water, and order 49 of 53 clearly different pairs rightly, but its differences are about as far off as the measured ones are large. Against films' etch rates it's 27 kJ/mol (30%) off for Si, Ge and their compounds, and 44 (54%) too low for metals' oxides. It orders only 24 of 35 clear pairs of films rightly, and wrongly makes nitride faster than silica in dilute HF, and Ge slower than Si in H₂O₂.", "Water's own path also runs in such a bath, so a barrier above water's doesn't mean that this etchant slows the step."], "members": [{"member": "Si(SiH₃)₃–SiH₃", "ωB97M-V": 57.7, "PBE0-D3(BJ)": 63.3, "r²SCAN-D4": 54.1, "LC-ωPBE-D3(BJ)": 77.0, "ωB97M-V in C-PCM": 51.6}, {"member": "Si(OSiH₃)(SiH₃)₂–SiH₃", "ωB97M-V": 30.5, "PBE0-D3(BJ)": 36.2, "r²SCAN-D4": 29.4, "LC-ωPBE-D3(BJ)": 41.8, "ωB97M-V in C-PCM": 30.7}, {"member": "Si(OSiH₃)₂(SiH₃)–SiH₃", "ωB97M-V": 36.1, "PBE0-D3(BJ)": 40.1, "r²SCAN-D4": 34.0, "LC-ωPBE-D3(BJ)": 40.9, "ωB97M-V in C-PCM": 43.0}, {"member": "Si(OSiH₃)₃–SiH₃", "ωB97M-V": 42.5, "PBE0-D3(BJ)": 47.1, "r²SCAN-D4": 38.3, "LC-ωPBE-D3(BJ)": 49.2, "ωB97M-V in C-PCM": 48.0}], "agreement": {"margin": 4.0, "all methods": {"on_each_member's_sign": {"agree": 4, "disagree": 0}, "on_each_pair's_order": {"agree": 4, "disagree": 0, "too_close_to_tell": 2}}, "PBE0-D3(BJ) against ωB97M-V": {"on_each_member's_sign": {"agree": 4, "disagree": 0}, "on_each_pair's_order": {"agree": 5, "disagree": 0, "too_close_to_tell": 1}, "mean_difference": 4.97, "mean_absolute_difference_as_percent_of_the_mean_size": 11.9, "mean_absolute_difference_in_changes_between_members_as_percent_of_their_mean_size": 6.9}, "r²SCAN-D4 against ωB97M-V": {"on_each_member's_sign": {"agree": 4, "disagree": 0}, "on_each_pair's_order": {"agree": 6, "disagree": 0}, "mean_difference": -2.75, "mean_absolute_difference_as_percent_of_the_mean_size": 6.6, "mean_absolute_difference_in_changes_between_members_as_percent_of_their_mean_size": 12.3}, "LC-ωPBE-D3(BJ) against ωB97M-V": {"on_each_member's_sign": {"agree": 4, "disagree": 0}, "on_each_pair's_order": {"agree": 5, "disagree": 0, "too_close_to_tell": 1}, "mean_difference": 10.5, "mean_absolute_difference_as_percent_of_the_mean_size": 25.2, "mean_absolute_difference_in_changes_between_members_as_percent_of_their_mean_size": 54.7}, "ωB97M-V in C-PCM against ωB97M-V": {"on_each_member's_sign": {"agree": 4, "disagree": 0}, "on_each_pair's_order": {"agree": 5, "disagree": 0, "too_close_to_tell": 1}, "mean_difference": 1.62, "mean_absolute_difference_as_percent_of_the_mean_size": 11.2, "mean_absolute_difference_in_changes_between_members_as_percent_of_their_mean_size": 50.3}}}]}